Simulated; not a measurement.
{"material": "Ia-3 Y₂O₃(110) on F-43m BN(110)", "family": "junctions of semiconductors and insulators", "design": {"substrate": "BN F-43m", "film": "Y2O3", "fit": 1}, "method": "One abrupt interface between two stoichiometric slabs in vacuum, at 0 K, with the film strained to the substrate. Indices are on the axes of each space group's standard setting. Each crystal was relaxed beforehand in r²SCAN+rVV10 in VASP. The learned potential PET-MAD ranked its faces and endings, and with D3 chose the arrangement, and but for magnetic metals and some other magnets set the film's thinning and inner displacements and each slab's far face, which DFT holds as they are. r²SCAN+rVV10 in our DFT code (PAW, 480 eV, dipole correction) relaxed up to 6 Å on each side of the interface, and the same atoms of each slab alone, for up to three pairs of endings. The values are those of the pair with the highest work of separation less the cost of its two cuts, which is the potential's less what the bare slabs gain in DFT. Band edges are those of the unstrained bulk crystals in HSE06, plus any spin–orbit shift from r²SCAN in VASP, lined up by the atoms' potentials in each slab's middle, and followed to the interface along any field there.", "check_against_measurements": {"summary": "The valence offsets were compared with published measurements on 103 pairs, whatever face was measured, and the conduction offsets on 40, many of them derived from measured gaps. They were 0.91 and 0.93 eV off (root mean square). Half of the valence offsets were within 0.38 eV, but 19 missed by over 1 eV, and the worst by 3.9 eV. Sorted afterwards, those with a face that is said to be made neutral by a partly filled plane, or with a warning of a field, did no better than predicting no change, and those with a gap of over 6 eV were about 1.2 eV off. The work and the dipole are unchecked. About a fifth of the library was added after this comparison: most of its magnets, ordered alloys and semimetals, every crystal of over 24 atoms, and those with Pr, Nd or a noble gas.", "properties": {"valence offset": {"bar": "missed, with a mean error in a change of 0.92 eV, against a bar of 0.35 and 1.76 for predicting no change", "least_change_taken_as_resolved": "0.95 eV"}, "conduction offset": {"bar": "missed, with a mean error in a change of 0.70 eV, against a bar of 0.35 and 1.42 for predicting no change", "least_change_taken_as_resolved": "0.95 eV"}}}, "known_limit": "Our DFT code often warns that a k-mesh, which is shifted off Γ, lacks the crystal's symmetry. For 107 bulk crystals with that warning, the HSE06 gaps were within 0.1 eV of VASP's. Its effect on the slabs is untested.", "warnings": ["Only those faces of Y₂O₃ that have small cells were tried, so it may have one of lower energy.", "Nothing tests how far the two crystals would react in time, or whether this interface could be grown. Other faces, endings or oxygen contents can give very different values."], "substrate": {"formula": "BN", "space_group": "F-43m", "lattice_lengths_A": [3.611, 3.611, 3.611], "face": "(110)", "cells_in_the_ending": 1, "outer_planes_before_relaxing": "BN, BN at 1.3 Å, BN at 2.6 Å", "on_the_relaxed_bare_face": "each element's outermost atom lies at a depth of 0.0 Å for N and 0.2 Å for B", "hse06_gap_eV": 5.79, "r2scan_rvv10_gap_without_spin_orbit_coupling_eV": 4.96, "spin_orbit_coupling_included": false, "bare_ionisation_energy_eV": 7.96, "bare_electron_affinity_eV": 2.16}, "film": {"formula": "Y2O3", "space_group": "Ia-3", "lattice_lengths_A": [10.585, 10.585, 10.585], "face": "(110)", "cells_in_the_ending": 1, "outer_planes_before_relaxing": "YO₃, Y₃O₂ at 0.4 Å, O at 0.6 Å, Y₃O₃ at 2.1 Å", "on_the_relaxed_bare_face": "each element's outermost atom lies at a depth of 0.0 Å for O and 0.2 Å for Y", "note": "The lattice lengths are the unstrained crystal's, and the bare levels the strained film's.", "hse06_gap_eV": 5.68, "r2scan_rvv10_gap_without_spin_orbit_coupling_eV": 4.61, "spin_orbit_coupling_included": true, "bare_ionisation_energy_eV": 6.05, "bare_electron_affinity_eV": 0.37}, "fit": "1 cell of Y₂O₃(110) on 8 of BN(110), with [1-11] along [1-1-2], in 73.7 Å² and 276 atoms; the film is strained by −3.5% and −3.5% in the plane and +3.3% along its normal", "values": {"valence_offset_eV": -1.24, "conduction_offset_eV": -1.36, "work_of_separation_J_per_m2": 1.79, "shortest_distance_across_A": 1.48, "interface_dipole_eV": -3.15, "alignment": "staggered (type II), with the lower conduction edge in Y₂O₃ and the higher valence edge in BN"}, "standard_errors": {}, "definitions": {"valence_offset_eV": "The film's valence edge less the substrate's.", "conduction_offset_eV": "The film's conduction edge less the substrate's.", "work_of_separation_J_per_m2": "The energy to part the interface into two relaxed slabs, with the film still strained.", "shortest_distance_across_A": "The shortest distance between an atom of the substrate and one of the film.", "interface_dipole_eV": "How far joining raises the film's levels against the substrate's, from where a common vacuum level puts them."}, "search": ["the learned potential PET-MAD, with D3's dispersion, relaxed 32 placings of 2 pairs of endings, and has a work of separation of 1.89 J/m² for this one", "BN ends, before relaxing and in one cell of its face, in BN, BN at 1.3 Å, BN at 2.6 Å", "Y₂O₃ ends, before relaxing and in one cell of its face, in YO₃, Y₃O₂ at 0.4 Å, O at 0.6 Å, Y₃O₃ at 2.1 Å"], "other_endings": ["in the same DFT with Y₂O₃ ending in Y₃O₃, YO₃ at 0.4 Å, YO₃ at 1.9 Å, Y₃O₂ at 2.2 Å, which ranks 0.11 J/m² behind: valence offset −1.22 eV, conduction offset −1.33 eV, dipole −3.32 eV and work of separation 1.68 J/m², with a bare ionisation energy of 5.85 eV for Y₂O₃ and O–B nearest across (its joined cell's furthest atom, of O, moved 0.49 Å)"], "bonding": "shortest distance across 1.48 Å (O–B, the film's atom first); contacts within 1.17 times their covalent radii and 0.7 Å of both atoms' shortest: O–B 4.1 per nm² at 1.48–1.54 Å, Y–N 5.4 per nm² at 2.26–2.33 Å, Y–B 5.4 per nm² at 2.83–2.94 Å", "structure": {"cell_A": [[5.106, 7.221, 0.0], [-5.106, 7.221, 0.0], [0.0, 0.0, 46.08]], "symbols": "B N B N B N B N B N B N B N B N B N B N B N B N B N B N B N B N B N B N B N B N B N B N B N B N B N B N B N B N B N B N B N B N B N B N B N B N B N B N B N B N B N B N B N B N B N B N B N B N B N B N B N B N B N B N B N B N B N B N B N B N B N B N B N B N B N B N B N B N B N B N B N B N B N B N B N B N B N B N B N B N B N B N B N B N B N B N B N B N Y O O O Y Y O O O Y O Y O O Y Y O O Y O Y O O O Y Y O O O Y O Y O O Y Y O O Y O Y O O O Y Y O O O Y O Y O O Y Y O O Y O Y O O O Y Y O O O Y O Y O O Y Y O O Y O Y O O O Y Y O O O Y O Y O O Y Y O O Y O", "substrate_atoms": 176, "positions_from_the_learned_potential_A": [[-2.55, 7.03, 7.1], [-1.28, 6.38, 6.88], [-1.28, 5.41, 8.1], [-2.55, 4.53, 8.12], [2.55, 10.83, 9.44], [-1.28, 6.32, 9.43], [-1.28, 5.42, 10.7], [-2.55, 4.51, 10.7], [-2.55, 7.22, 11.97], [-1.28, 6.32, 11.97], [-1.28, 5.42, 13.25], [-2.55, 4.51, 13.25], [-2.55, 3.61, 14.52], [-1.28, 6.32, 14.52], [-1.28, 5.42, 15.8], [-2.55, 4.51, 15.8], [-2.55, 3.61, 17.1], [-1.27, 6.31, 17.06], [-1.29, 5.38, 18.36], [-2.55, 4.52, 18.39], [2.59, 10.74, 19.81], [-1.28, 6.38, 19.59], [-2.55, 10.64, 7.1], [-1.28, 9.99, 6.88], [-1.28, 9.02, 8.1], [-2.55, 8.14, 8.12], [-2.55, 7.22, 9.44], [-1.28, 9.93, 9.43], [-1.28, 9.03, 10.7], [-2.55, 8.12, 10.7], [-2.55, 10.83, 11.97], [-1.28, 9.93, 11.97], [-1.28, 9.03, 13.25], [-2.55, 8.12, 13.25], [-2.55, 7.22, 14.52], [-1.28, 9.93, 14.52], [-1.28, 9.03, 15.8], [-2.55, 8.12, 15.8], [-2.55, 7.21, 17.03], [-1.28, 9.93, 17.08], [-1.28, 9.05, 18.38], [-2.55, 8.15, 18.34], [-2.52, 7.05, 19.32], [-1.27, 9.96, 19.64], [-0.0, 3.42, 7.1], [1.28, 2.76, 6.88], [-3.83, 9.02, 8.1], [-0.0, 0.92, 8.12], [0.0, 14.44, 9.44], [1.28, 2.71, 9.43], [-3.83, 9.03, 10.7], [0.0, 0.9, 10.7], [-0.0, 3.61, 11.97], [1.28, 2.71, 11.97], [-3.83, 9.03, 13.25], [0.0, 0.9, 13.25], [5.11, 7.22, 14.52], [1.28, 2.71, 14.52], [1.28, 1.81, 15.8], [-0.0, 0.9, 15.8], [5.1, 7.21, 17.04], [1.28, 2.71, 17.06], [-3.83, 9.02, 18.33], [-0.01, 0.91, 18.34], [-0.02, 14.28, 19.36], [1.26, 2.69, 19.54], [-0.0, 7.03, 7.1], [1.28, 6.38, 6.88], [1.28, 5.41, 8.1], [-0.0, 4.53, 8.12], [0.0, 3.61, 9.44], [1.28, 6.32, 9.43], [1.28, 5.42, 10.7], [0.0, 4.51, 10.7], [-0.0, 7.22, 11.97], [1.28, 6.32, 11.97], [1.28, 5.42, 13.25], [0.0, 4.51, 13.25], [-0.0, 3.61, 14.52], [1.28, 6.32, 14.52], [1.28, 5.42, 15.8], [-0.0, 4.51, 15.8], [-0.0, 3.6, 17.04], [1.28, 6.32, 17.07], [1.29, 5.41, 18.38], [-0.0, 4.52, 18.36], [-0.02, 3.38, 19.34], [1.23, 6.35, 19.58], [-0.0, 10.64, 7.1], [1.28, 9.99, 6.88], [1.28, 9.02, 8.1], [-0.0, 8.14, 8.12], [0.0, 7.22, 9.44], [1.28, 9.93, 9.43], [1.28, 9.03, 10.7], [0.0, 8.12, 10.7], [-0.0, 10.83, 11.97], [1.28, 9.93, 11.97], [1.28, 9.03, 13.25], [-0.0, 8.12, 13.25], [-0.0, 7.22, 14.52], [1.28, 9.93, 14.52], [1.28, 9.03, 15.8], [-0.0, 8.12, 15.8], [0.0, 7.21, 17.04], [1.28, 9.93, 17.07], [1.3, 9.02, 18.37], [-0.0, 8.15, 18.35], [-0.01, 7.04, 19.35], [1.26, 9.96, 19.58], [-0.0, 14.25, 7.1], [-3.83, 6.38, 6.88], [1.28, 12.63, 8.1], [-0.0, 11.76, 8.12], [0.0, 10.83, 9.44], [-3.83, 6.32, 9.43], [1.28, 12.64, 10.7], [0.0, 11.73, 10.7], [5.11, 7.22, 11.97], [-3.83, 6.32, 11.97], [1.28, 12.64, 13.25], [-0.0, 11.73, 13.25], [-0.0, 10.83, 14.52], [-3.83, 6.32, 14.52], [1.28, 12.64, 15.8], [-0.0, 11.73, 15.8], [0.0, 10.82, 17.05], [-3.83, 6.31, 17.05], [1.3, 12.61, 18.33], [-0.0, 11.75, 18.36], [-0.02, 10.63, 19.36], [-3.81, 6.39, 19.54], [2.55, 7.03, 7.1], [3.83, 6.38, 6.88], [-1.28, 12.63, 8.1], [2.55, 4.53, 8.12], [-2.55, 10.83, 9.44], [3.83, 6.32, 9.43], [3.83, 5.42, 10.7], [2.55, 4.51, 10.7], [2.55, 7.22, 11.97], [3.83, 6.32, 11.97], [3.83, 5.42, 13.25], [2.55, 4.51, 13.25], [2.55, 3.61, 14.52], [3.83, 6.32, 14.52], [3.83, 5.42, 15.8], [2.55, 4.51, 15.8], [2.56, 3.62, 17.1], [3.83, 6.32, 17.07], [3.81, 5.42, 18.4], [2.55, 4.53, 18.41], [2.52, 3.56, 19.77], [3.88, 6.34, 19.63], [2.55, 10.64, 7.1], [-1.28, 2.76, 6.88], [3.83, 9.02, 8.1], [2.55, 8.14, 8.12], [2.55, 7.22, 9.44], [-1.28, 2.71, 9.43], [3.83, 9.03, 10.7], [2.55, 8.12, 10.7], [2.55, 10.83, 11.97], [-1.28, 2.71, 11.97], [3.83, 9.03, 13.25], [2.55, 8.12, 13.25], [2.55, 7.22, 14.52], [-1.28, 2.71, 14.52], [3.83, 9.03, 15.8], [2.55, 8.12, 15.8], [2.55, 7.23, 17.1], [-1.28, 2.7, 17.07], [3.81, 9.02, 18.39], [2.55, 8.13, 18.41], [2.57, 7.15, 19.79], [-1.24, 2.72, 19.63], [-1.6, 7.32, 39.17], [2.67, 5.98, 39.2], [1.93, 9.38, 39.13], [-0.35, 5.57, 39.16], [-1.89, 3.99, 38.95], [-1.76, 11.24, 38.9], [-0.38, 2.51, 38.77], [-3.12, 5.92, 38.83], [-2.54, 9.26, 39.0], [3.53, 7.89, 38.71], [-0.25, 11.19, 37.42], [1.01, 5.98, 37.51], [-0.52, 7.74, 37.34], [0.0, 0.23, 37.16], [1.06, 2.16, 37.21], [1.05, 9.41, 37.12], [2.12, 4.13, 37.09], [-2.53, 3.85, 36.85], [1.11, 12.84, 36.81], [2.36, 7.65, 36.82], [-1.5, 11.0, 35.43], [-0.32, 2.4, 35.35], [0.17, 5.69, 35.35], [-2.71, 9.1, 35.3], [-1.11, 7.6, 35.17], [3.91, 7.61, 35.19], [-2.71, 6.11, 35.05], [0.12, 9.52, 35.02], [-0.35, 12.81, 35.01], [-1.47, 4.19, 34.91], [2.38, 7.56, 33.57], [1.11, 2.38, 33.52], [2.59, 4.13, 33.48], [2.1, 11.06, 33.31], [1.07, 5.79, 33.25], [-4.04, 5.79, 33.25], [0.03, 0.53, 33.18], [-0.46, 7.45, 33.01], [1.02, 9.2, 32.98], [-0.25, 4.03, 32.93], [3.63, 7.39, 31.59], [-2.64, 6.0, 31.47], [-3.11, 9.29, 31.46], [-0.26, 12.7, 31.43], [-1.86, 11.2, 31.32], [-1.78, 3.98, 31.31], [-0.26, 9.7, 31.2], [2.0, 5.89, 31.17], [2.47, 9.19, 31.16], [-1.48, 7.8, 31.04], [-0.25, 3.94, 29.7], [-4.09, 5.99, 29.65], [4.65, 7.74, 29.62], [0.04, 7.45, 29.44], [1.07, 9.4, 29.38], [1.07, 2.18, 29.38], [2.1, 11.35, 29.32], [2.59, 3.83, 29.15], [1.12, 5.59, 29.11], [-2.72, 7.64, 29.06], [-1.49, 3.78, 27.72], [-0.34, 9.62, 27.61], [0.14, 12.91, 27.59], [2.39, 9.1, 27.56], [3.99, 7.6, 27.45], [-1.19, 7.6, 27.45], [2.39, 6.1, 27.33], [0.14, 2.29, 27.31], [-0.33, 5.58, 27.29], [-1.49, 11.41, 27.17], [-2.74, 7.58, 25.85], [1.13, 9.6, 25.78], [-2.49, 4.12, 25.71], [2.1, 3.84, 25.58], [-4.02, 5.79, 25.55], [1.06, 5.78, 25.51], [0.06, 7.74, 25.44], [4.62, 7.44, 25.24], [1.0, 1.98, 25.27], [-0.25, 11.25, 25.24], [-1.46, 7.36, 23.86], [2.45, 5.98, 23.61], [2.02, 9.3, 23.66], [-0.25, 5.41, 23.7], [-1.89, 3.99, 23.5], [-1.74, 11.2, 23.64], [-0.26, 2.54, 23.45], [-3.09, 5.88, 23.49], [-2.61, 9.21, 23.43], [3.61, 7.81, 23.24], [-0.13, 11.14, 22.3], [1.03, 5.93, 21.88], [-0.34, 7.63, 22.04], [0.15, 0.32, 21.86], [1.1, 2.18, 21.79], [0.86, 9.32, 21.72], [2.25, 4.12, 21.13], [-2.56, 4.07, 21.16], [0.93, 12.8, 21.63], [2.43, 7.7, 21.15]], "relaxed_positions_A": [[-2.55, 7.03, 7.1], [-1.28, 6.38, 6.88], [-1.28, 5.41, 8.1], [-2.55, 4.53, 8.12], [2.55, 10.83, 9.44], [-1.28, 6.32, 9.43], [-1.28, 5.42, 10.7], [-2.55, 4.51, 10.7], [-2.55, 7.22, 11.97], [-1.28, 6.32, 11.97], [-1.28, 5.42, 13.25], [-2.55, 4.51, 13.25], [-2.55, 3.61, 14.52], [-1.28, 6.32, 14.52], [-1.28, 5.42, 15.8], [-2.55, 4.51, 15.8], [-2.55, 3.6, 17.1], [-1.27, 6.31, 17.06], [-1.29, 5.38, 18.38], [-2.55, 4.51, 18.4], [2.59, 10.75, 19.8], [-1.28, 6.38, 19.6], [-2.55, 10.64, 7.1], [-1.28, 9.99, 6.88], [-1.28, 9.02, 8.1], [-2.55, 8.14, 8.12], [-2.55, 7.22, 9.44], [-1.28, 9.93, 9.43], [-1.28, 9.03, 10.7], [-2.55, 8.12, 10.7], [-2.55, 10.83, 11.97], [-1.28, 9.93, 11.97], [-1.28, 9.03, 13.25], [-2.55, 8.12, 13.25], [-2.55, 7.22, 14.52], [-1.28, 9.93, 14.52], [-1.28, 9.03, 15.8], [-2.55, 8.12, 15.8], [-2.54, 7.2, 17.04], [-1.28, 9.94, 17.08], [-1.28, 9.05, 18.4], [-2.54, 8.15, 18.35], [-2.52, 7.06, 19.33], [-1.26, 9.96, 19.67], [-0.0, 3.42, 7.1], [1.28, 2.76, 6.88], [-3.83, 9.02, 8.1], [-0.0, 0.92, 8.12], [0.0, 14.44, 9.44], [1.28, 2.71, 9.43], [-3.83, 9.03, 10.7], [0.0, 0.9, 10.7], [0.0, 3.61, 11.97], [1.28, 2.71, 11.97], [-3.83, 9.03, 13.25], [0.0, 0.9, 13.25], [5.11, 7.22, 14.52], [1.28, 2.71, 14.52], [1.28, 1.81, 15.8], [0.0, 0.9, 15.8], [5.09, 7.2, 17.05], [1.28, 2.71, 17.06], [-3.83, 9.02, 18.34], [-0.0, 0.91, 18.34], [-0.02, 14.28, 19.37], [1.26, 2.69, 19.55], [-0.0, 7.03, 7.1], [1.28, 6.38, 6.88], [1.28, 5.41, 8.1], [-0.0, 4.53, 8.12], [0.0, 3.61, 9.44], [1.28, 6.32, 9.43], [1.28, 5.42, 10.7], [0.0, 4.51, 10.7], [0.0, 7.22, 11.97], [1.28, 6.32, 11.97], [1.28, 5.42, 13.25], [0.0, 4.51, 13.25], [0.0, 3.61, 14.52], [1.28, 6.32, 14.52], [1.28, 5.42, 15.8], [0.0, 4.51, 15.8], [-0.01, 3.59, 17.05], [1.28, 6.32, 17.07], [1.28, 5.41, 18.39], [-0.0, 4.51, 18.36], [-0.02, 3.39, 19.34], [1.23, 6.35, 19.6], [-0.0, 10.64, 7.1], [1.28, 9.99, 6.88], [1.28, 9.02, 8.1], [-0.0, 8.14, 8.12], [0.0, 7.22, 9.44], [1.28, 9.93, 9.43], [1.28, 9.03, 10.7], [0.0, 8.12, 10.7], [0.0, 10.83, 11.97], [1.28, 9.93, 11.97], [1.28, 9.03, 13.25], [0.0, 8.12, 13.25], [0.0, 7.22, 14.52], [1.28, 9.93, 14.52], [1.28, 9.03, 15.8], [0.0, 8.12, 15.8], [0.0, 7.21, 17.05], [1.28, 9.92, 17.07], [1.3, 9.02, 18.38], [-0.01, 8.15, 18.36], [-0.02, 7.05, 19.35], [1.25, 9.96, 19.58], [-0.0, 14.25, 7.1], [-3.83, 6.38, 6.88], [1.28, 12.63, 8.1], [-0.0, 11.76, 8.12], [0.0, 10.83, 9.44], [-3.83, 6.32, 9.43], [1.28, 12.64, 10.7], [0.0, 11.73, 10.7], [5.11, 7.22, 11.97], [-3.83, 6.32, 11.97], [1.28, 12.64, 13.25], [0.0, 11.73, 13.25], [0.0, 10.83, 14.52], [-3.83, 6.32, 14.52], [1.28, 12.64, 15.8], [0.0, 11.73, 15.8], [0.0, 10.82, 17.05], [-3.83, 6.31, 17.06], [1.3, 12.6, 18.35], [-0.0, 11.75, 18.37], [-0.03, 10.64, 19.36], [-3.81, 6.41, 19.55], [2.55, 7.03, 7.1], [3.83, 6.38, 6.88], [-1.28, 12.63, 8.1], [2.55, 4.53, 8.12], [-2.55, 10.83, 9.44], [3.83, 6.32, 9.43], [3.83, 5.42, 10.7], [2.55, 4.51, 10.7], [2.55, 7.22, 11.97], [3.83, 6.32, 11.97], [3.83, 5.42, 13.25], [2.55, 4.51, 13.25], [2.55, 3.61, 14.52], [3.83, 6.32, 14.52], [3.83, 5.42, 15.8], [2.55, 4.51, 15.8], [2.55, 3.62, 17.11], [3.82, 6.31, 17.08], [3.81, 5.42, 18.42], [2.54, 4.53, 18.42], [2.52, 3.56, 19.77], [3.88, 6.34, 19.66], [2.55, 10.64, 7.1], [-1.28, 2.76, 6.88], [3.83, 9.02, 8.1], [2.55, 8.14, 8.12], [2.55, 7.22, 9.44], [-1.28, 2.71, 9.43], [3.83, 9.03, 10.7], [2.55, 8.12, 10.7], [2.55, 10.83, 11.97], [-1.28, 2.71, 11.97], [3.83, 9.03, 13.25], [2.55, 8.12, 13.25], [2.55, 7.22, 14.52], [-1.28, 2.71, 14.52], [3.83, 9.03, 15.8], [2.55, 8.12, 15.8], [2.56, 7.22, 17.11], [-1.28, 2.7, 17.08], [3.82, 9.01, 18.41], [2.56, 8.14, 18.42], [2.56, 7.16, 19.78], [-1.23, 2.72, 19.65], [-1.64, 7.32, 39.17], [2.63, 5.97, 39.2], [1.89, 9.37, 39.13], [-0.39, 5.56, 39.15], [-1.93, 3.98, 38.95], [-1.8, 11.23, 38.9], [-0.42, 2.5, 38.76], [-3.16, 5.92, 38.83], [-2.58, 9.26, 38.99], [3.49, 7.88, 38.71], [-0.28, 11.19, 37.42], [0.97, 5.97, 37.5], [-0.55, 7.74, 37.34], [-0.03, 0.22, 37.16], [1.02, 2.15, 37.21], [1.01, 9.4, 37.12], [2.08, 4.13, 37.09], [-2.57, 3.85, 36.85], [1.07, 12.84, 36.81], [2.32, 7.65, 36.82], [-1.54, 10.99, 35.42], [-0.36, 2.39, 35.35], [0.13, 5.68, 35.35], [-2.75, 9.09, 35.3], [-1.15, 7.59, 35.16], [3.87, 7.61, 35.18], [-2.74, 6.1, 35.04], [0.09, 9.51, 35.02], [-0.39, 12.8, 35.0], [-1.5, 4.19, 34.91], [2.35, 7.55, 33.57], [1.08, 2.38, 33.52], [2.56, 4.13, 33.48], [2.06, 11.05, 33.31], [1.03, 5.79, 33.25], [-4.08, 5.79, 33.25], [-0.0, 0.52, 33.18], [-0.5, 7.44, 33.01], [0.98, 9.2, 32.97], [-0.29, 4.02, 32.92], [3.59, 7.38, 31.59], [-2.67, 6.0, 31.47], [-3.15, 9.29, 31.46], [-0.29, 12.69, 31.43], [-1.89, 11.2, 31.31], [-1.81, 3.98, 31.31], [-0.3, 9.7, 31.2], [1.96, 5.89, 31.17], [2.44, 9.18, 31.15], [-1.52, 7.79, 31.04], [-0.28, 3.94, 29.7], [-4.13, 5.98, 29.65], [4.61, 7.74, 29.62], [0.0, 7.44, 29.44], [1.03, 9.4, 29.38], [1.03, 2.17, 29.38], [2.06, 11.35, 29.31], [2.56, 3.83, 29.14], [1.08, 5.59, 29.11], [-2.76, 7.63, 29.06], [-1.52, 3.78, 27.72], [-0.38, 9.61, 27.6], [0.1, 12.9, 27.59], [2.36, 9.09, 27.56], [3.96, 7.59, 27.44], [-1.23, 7.59, 27.45], [2.36, 6.1, 27.33], [0.11, 2.28, 27.3], [-0.37, 5.57, 27.29], [-1.53, 11.41, 27.17], [-2.78, 7.57, 25.86], [1.09, 9.6, 25.77], [-2.53, 4.12, 25.71], [2.05, 3.83, 25.58], [-4.07, 5.78, 25.53], [1.02, 5.78, 25.5], [0.02, 7.73, 25.45], [4.58, 7.44, 25.25], [0.96, 1.97, 25.25], [-0.3, 11.24, 25.24], [-1.49, 7.35, 23.86], [2.42, 5.98, 23.63], [1.98, 9.3, 23.68], [-0.28, 5.4, 23.71], [-1.94, 3.99, 23.49], [-1.79, 11.2, 23.62], [-0.3, 2.54, 23.45], [-3.12, 5.88, 23.49], [-2.65, 9.2, 23.44], [3.57, 7.82, 23.23], [-0.13, 11.13, 22.35], [1.01, 5.94, 21.88], [-0.36, 7.63, 22.06], [0.14, 0.31, 21.92], [1.05, 2.18, 21.78], [0.83, 9.32, 21.71], [2.23, 4.12, 21.17], [-2.58, 4.07, 21.17], [0.89, 12.8, 21.62], [2.41, 7.71, 21.16]], "largest_force_eV_per_A": 0.168}, "notes_on_the_results": {"warnings": ["In the slab of Y₂O₃, the elements' potentials have shifted from the bulk's by amounts that differ by 0.31 eV, and their mean places its edges."]}, "run_times": ["structure search with the learned potential PET-MAD and D3 (276 atoms): 1,371 s on 16 vCPUs (AMD EPYC).", "r²SCAN+rVV10 potentials and edges of a bulk crystal in our DFT code, 2 runs (2 to 40 atoms): 5 to 9 s each on 16 vCPUs (AMD EPYC).", "HSE06 band edges of a bulk crystal in our DFT code (2 atoms): 6 s on 16 vCPUs (AMD EPYC).", "HSE06 band edges of a bulk crystal in our DFT code (40 atoms): 12 s on 60 vCPUs (AMD EPYC).", "r²SCAN+rVV10 relaxation of a slab in our DFT code, 6 runs (100 to 276 atoms): 103 to 1,774 s each on 16 vCPUs (AMD EPYC, Intel Xeon).", "r²SCAN+rVV10 single point of a slab in our DFT code, 5 runs (100 to 276 atoms): 110 to 425 s each on 16 vCPUs (AMD EPYC, Intel Xeon)."]}